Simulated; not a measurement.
{"material": "Fddd SrN₆(001) on P2₁2₁2₁ BaGeO₃(001)", "family": "junctions of semiconductors and insulators", "design": {"substrate": "BaGeO3", "film": "SrN6", "fit": 1}, "method": "One abrupt interface between two stoichiometric slabs in vacuum, at 0 K, with the film strained to the substrate. Indices are on the axes of each space group's standard setting. Each crystal was relaxed beforehand in r²SCAN+rVV10 in VASP. The learned potential PET-MAD ranked its faces and endings, and with D3 chose the arrangement, and but for magnetic metals and some other magnets set the film's thinning and inner displacements and each slab's far face, which DFT holds as they are. r²SCAN+rVV10 in our DFT code (PAW, 480 eV, dipole correction) relaxed up to 6 Å on each side of the interface, and the same atoms of each slab alone, for up to three pairs of endings. The values are those of the pair with the highest work of separation less the cost of its two cuts, which is the potential's less what the bare slabs gain in DFT. Band edges are those of the unstrained bulk crystals in HSE06, plus any spin–orbit shift from r²SCAN in VASP, lined up by the atoms' potentials in each slab's middle, and followed to the interface along any field there.", "check_against_measurements": {"summary": "The valence offsets were compared with published measurements on 103 pairs, whatever face was measured, and the conduction offsets on 40, many of them derived from measured gaps. They were 0.91 and 0.93 eV off (root mean square). Half of the valence offsets were within 0.38 eV, but 19 missed by over 1 eV, and the worst by 3.9 eV. Sorted afterwards, those with a face that is said to be made neutral by a partly filled plane, or with a warning of a field, did no better than predicting no change, and those with a gap of over 6 eV were about 1.2 eV off. The work and the dipole are unchecked. About a fifth of the library was added after this comparison: most of its magnets, ordered alloys and semimetals, every crystal of over 24 atoms, and those with Pr, Nd or a noble gas.", "properties": {"valence offset": {"bar": "missed, with a mean error in a change of 0.92 eV, against a bar of 0.35 and 1.76 for predicting no change", "least_change_taken_as_resolved": "0.95 eV"}, "conduction offset": {"bar": "missed, with a mean error in a change of 0.70 eV, against a bar of 0.35 and 1.42 for predicting no change", "least_change_taken_as_resolved": "0.95 eV"}}}, "known_limit": "Our DFT code often warns that a k-mesh, which is shifted off Γ, lacks the crystal's symmetry. For 107 bulk crystals with that warning, the HSE06 gaps were within 0.1 eV of VASP's. Its effect on the slabs is untested.", "warnings": ["Nothing tests how far the two crystals would react in time, or whether this interface could be grown. Other faces, endings or oxygen contents can give very different values."], "caution": "Some of these results are doubtful; see the notes after them.", "substrate": {"formula": "BaGeO3", "space_group": "P2_12_12_1", "lattice_lengths_A": [4.594, 5.7, 12.793], "face": "(001)", "cells_in_the_ending": 1, "outer_planes_before_relaxing": "O, Ba at 0.5 Å, GeO at 1.2 Å, O at 1.6 Å", "on_the_relaxed_bare_face": "each element's outermost atom lies at a depth of 0.0 Å for O, 0.4 Å for Ba and 1.1 Å for Ge", "hse06_gap_eV": 5.51, "r2scan_rvv10_gap_without_spin_orbit_coupling_eV": 4.32, "spin_orbit_coupling_included": true, "bare_ionisation_energy_eV": 6.62, "bare_electron_affinity_eV": 1.11}, "film": {"formula": "SrN6", "space_group": "Fddd", "lattice_lengths_A": [6.105, 11.567, 11.611], "face": "(001)", "cells_in_the_ending": 1, "outer_planes_before_relaxing": "N₃, Sr at 1.5 Å, N₆ at 2.9 Å (the cut goes through a plane of N₆, and leaves it partly filled, with N₃)", "on_the_relaxed_bare_face": "each element's outermost atom lies at a depth of 0.0 Å for N and 1.6 Å for Sr", "note": "The lattice lengths are the unstrained crystal's, and the bare levels the strained film's.", "hse06_gap_eV": 4.91, "r2scan_rvv10_gap_without_spin_orbit_coupling_eV": 4.04, "spin_orbit_coupling_included": true, "bare_ionisation_energy_eV": 7.83, "bare_electron_affinity_eV": 2.92}, "fit": "3 cells of SrN₆(001) on 4 of BaGeO₃(001), with [310] along [210], in 104.7 Å² and 267 atoms; the film is strained by +0.3% and −1.5% in the plane and +1.6% along its normal", "values": {"valence_offset_eV": 1.07, "conduction_offset_eV": 0.48, "work_of_separation_J_per_m2": 0.57, "shortest_distance_across_A": 2.47, "interface_dipole_eV": 2.28, "alignment": "staggered (type II), with the lower conduction edge in BaGeO₃ and the higher valence edge in SrN₆"}, "standard_errors": {"work_of_separation_J_per_m2": 0.01, "valence_offset_eV": 0.01, "conduction_offset_eV": 0.01, "interface_dipole_eV": 0.17}, "definitions": {"valence_offset_eV": "The film's valence edge less the substrate's.", "conduction_offset_eV": "The film's conduction edge less the substrate's.", "work_of_separation_J_per_m2": "The energy to part the interface into two relaxed slabs, with the film still strained.", "shortest_distance_across_A": "The shortest distance between an atom of the substrate and one of the film.", "interface_dipole_eV": "How far joining raises the film's levels against the substrate's, from where a common vacuum level puts them.", "standard_errors": "Rough allowances for tied endings, a field in a slab, charge in r²SCAN's bands or a semimetal's gap on the k-mesh. They aren't statistical, and leave out the method's own error."}, "search": ["the learned potential PET-MAD, with D3's dispersion, relaxed 64 placings of 2 pairs of endings, and has a work of separation of 0.52 J/m² for this one", "BaGeO₃ ends, before relaxing and in one cell of its face, in O, Ba at 0.5 Å, GeO at 1.2 Å, O at 1.6 Å", "SrN₆ ends, before relaxing and in one cell of its face, in N₃, Sr at 1.5 Å, N₆ at 2.9 Å (the cut goes through a plane of N₆, and leaves it partly filled, with N₃)"], "other_endings": ["in the same DFT with SrN₆ ending in another arrangement of the same planes, which ranks 0.04 J/m² behind: valence offset +1.09 eV, conduction offset +0.50 eV, dipole +1.94 eV and work of separation 0.55 J/m², with a bare ionisation energy of 7.47 eV for SrN₆ and Sr–O nearest across (its joined cell's furthest atom, of N, moved 2.29 Å; less sure, for a rearranged joined cell and a slab that may have changed form)", "another pair of endings ties with the first, in this ranking or in the potential's alone, so its values could have come first"], "bonding": "shortest distance across 2.47 Å (Sr–O, the film's atom first); contacts within 1.17 times their covalent radii and 0.7 Å of both atoms' shortest: Sr–O 2.9 per nm² at 2.47–2.65 Å, N–Ba 6.7 per nm² at 2.83–3.13 Å", "structure": {"cell_A": [[9.187, 5.7, 0.0], [-9.187, 5.7, 0.0], [0.0, 0.0, 53.76]], "symbols": "O Ba O Ge O O Ge O Ba O O Ba O Ge O O Ge O Ba O O Ba O Ge O O Ge O Ba O O Ba O Ge O O Ge O Ba O O Ba O Ge O O Ge O Ba O O Ba O Ge O O Ge O Ba O O Ba O Ge O O Ge O Ba O O Ba O Ge O O Ge O Ba O O Ba O Ge O O Ge O Ba O O Ba O Ge O O Ge O Ba O O Ba O Ge O O Ge O Ba O O Ba O Ge O O Ge O Ba O N N N Sr N N N N N N Sr N N N N N N Sr N N N N N N Sr N N N N N N Sr N N N N N N Sr N N N N N N Sr N N N N N N Sr N N N N N N Sr N N N N N N Sr N N N N N N Sr N N N N N N Sr N N N N N N Sr N N N N N N Sr N N N N N N Sr N N N N N N Sr N N N N N N Sr N N N N N N Sr N N N N N N Sr N N N N N N Sr N N N N N N Sr N N N", "substrate_atoms": 120, "positions_from_the_learned_potential_A": [[5.67, 5.24, 7.28], [-1.29, 6.71, 7.69], [-3.52, 8.0, 8.21], [5.38, 3.98, 8.4], [-1.01, 9.71, 8.74], [5.88, 4.43, 10.1], [-1.53, 10.26, 10.37], [-1.24, 6.27, 10.45], [-3.6, 7.5, 11.17], [-1.19, 9.2, 11.67], [-3.42, 6.34, 13.54], [-1.04, 10.37, 14.02], [-3.4, 9.15, 14.68], [-3.11, 7.45, 14.82], [-1.32, 7.35, 15.14], [-3.62, 6.9, 16.47], [-0.81, 6.8, 16.78], [8.09, 5.1, 16.93], [5.85, 3.88, 17.59], [-1.13, 7.91, 18.06], [5.7, 4.98, 20.07], [-1.24, 6.69, 20.42], [-3.45, 7.88, 21.15], [5.45, 3.87, 21.36], [-0.97, 9.61, 21.68], [6.0, 4.34, 23.02], [-1.4, 10.3, 23.31], [-1.19, 6.3, 23.24], [-3.57, 7.44, 23.93], [-0.85, 9.41, 24.69], [1.08, 5.24, 7.28], [-5.88, 6.71, 7.69], [1.07, 2.3, 8.21], [0.78, 3.98, 8.4], [3.58, 4.01, 8.74], [1.28, 4.43, 10.1], [3.06, 4.56, 10.37], [-5.83, 6.27, 10.45], [1.0, 1.8, 11.17], [3.4, 3.5, 11.67], [-8.02, 6.34, 13.54], [3.55, 4.67, 14.02], [1.2, 3.45, 14.68], [1.49, 1.75, 14.82], [-5.92, 7.35, 15.14], [0.98, 1.2, 16.47], [-5.4, 6.8, 16.78], [3.49, 5.1, 16.93], [1.26, 3.88, 17.59], [3.47, 2.21, 18.06], [1.11, 4.94, 20.1], [-5.88, 6.8, 20.43], [1.06, 2.16, 21.2], [0.77, 3.85, 21.38], [3.67, 3.85, 21.73], [1.33, 4.3, 23.04], [3.1, 4.51, 23.32], [-5.82, 6.34, 23.23], [0.94, 1.67, 24.06], [3.49, 3.52, 24.68], [-8.11, 5.24, 7.28], [3.3, 6.71, 7.69], [1.07, 8.0, 8.21], [0.78, 9.69, 8.4], [-5.61, 4.01, 8.74], [1.28, 10.13, 10.1], [-6.13, 4.56, 10.37], [3.35, 6.27, 10.45], [1.0, 7.5, 11.17], [3.4, 9.2, 11.67], [1.17, 6.34, 13.54], [-5.63, 4.67, 14.02], [1.2, 9.15, 14.68], [1.49, 7.45, 14.82], [3.27, 7.35, 15.14], [0.98, 6.9, 16.47], [3.78, 6.8, 16.78], [-5.69, 5.1, 16.93], [1.26, 9.58, 17.59], [3.47, 7.91, 18.06], [0.97, 10.77, 19.9], [3.34, 6.63, 20.39], [1.16, 7.99, 21.03], [0.77, 9.67, 21.19], [-5.59, 4.2, 21.39], [1.33, 10.28, 22.79], [-6.07, 4.64, 23.09], [3.38, 6.2, 23.18], [1.12, 7.57, 23.76], [3.41, 9.06, 24.18], [-3.52, 5.24, 7.28], [-1.29, 1.01, 7.69], [-3.52, 2.3, 8.21], [-3.81, 3.98, 8.4], [-1.01, 4.01, 8.74], [-3.31, 4.43, 10.1], [-1.53, 4.56, 10.37], [7.95, 6.27, 10.45], [5.59, 7.5, 11.17], [-1.19, 3.5, 11.67], [5.76, 6.34, 13.54], [-1.04, 4.67, 14.02], [-3.4, 3.45, 14.68], [6.08, 7.45, 14.82], [-1.32, 1.65, 15.14], [5.57, 6.9, 16.47], [-0.81, 1.1, 16.78], [-1.1, 5.1, 16.93], [-3.34, 3.88, 17.59], [-1.13, 2.21, 18.06], [-3.37, 5.05, 19.89], [-1.29, 1.01, 20.43], [-3.57, 2.29, 21.07], [-3.82, 4.0, 21.16], [-1.0, 3.91, 21.74], [-3.35, 4.59, 22.8], [-1.6, 4.63, 23.29], [7.95, 6.31, 23.18], [5.52, 7.52, 23.8], [-1.57, 3.61, 24.68], [-2.74, 4.29, 46.46], [2.22, 4.15, 46.48], [-1.58, 4.45, 46.45], [0.33, 4.29, 44.86], [-3.59, 5.08, 43.47], [4.25, 3.49, 43.46], [-2.74, 4.29, 43.45], [-1.2, 7.14, 43.45], [-6.44, 6.38, 43.43], [-2.09, 7.89, 43.44], [-4.26, 7.14, 41.96], [-6.21, 7.46, 40.34], [-2.31, 6.79, 40.34], [-1.2, 7.13, 40.33], [0.33, 4.29, 40.48], [5.33, 3.96, 40.51], [-4.67, 4.62, 40.53], [-2.74, 4.29, 38.95], [-0.79, 4.63, 37.38], [1.45, 3.95, 37.39], [0.31, 4.27, 37.37], [-4.27, 7.12, 37.52], [-3.14, 6.79, 37.56], [-5.39, 7.47, 37.59], [-1.2, 7.13, 36.0], [-3.14, 7.46, 34.44], [-5.38, 6.79, 34.44], [-4.26, 7.13, 34.43], [-2.73, 4.29, 34.58], [2.27, 3.96, 34.61], [-1.61, 4.62, 34.63], [0.32, 4.29, 33.05], [-3.86, 4.63, 31.48], [4.51, 3.95, 31.49], [-2.75, 4.27, 31.47], [-1.21, 7.12, 31.62], [-6.21, 6.79, 31.66], [-2.33, 7.47, 31.69], [-4.3, 7.1, 30.01], [2.78, 2.15, 28.35], [-2.11, 6.33, 28.75], [-1.25, 7.12, 28.66], [0.47, 4.22, 28.59], [-3.62, 9.13, 28.42], [-4.99, 4.91, 28.71], [-2.46, 4.33, 26.99], [-0.63, 6.02, 26.28], [1.68, 5.85, 25.9], [-5.68, 5.68, 26.0], [3.38, 4.29, 46.46], [-0.84, 9.85, 46.48], [4.54, 4.45, 46.45], [6.45, 4.29, 44.86], [2.53, 5.08, 43.47], [1.19, 9.19, 43.46], [3.39, 4.29, 43.45], [4.92, 7.14, 43.45], [-0.31, 6.38, 43.43], [4.03, 7.89, 43.44], [1.86, 7.14, 41.96], [-0.08, 7.46, 40.34], [3.81, 6.79, 40.34], [4.92, 7.13, 40.33], [6.46, 4.29, 40.48], [2.27, 9.66, 40.51], [1.46, 4.62, 40.53], [3.39, 4.29, 38.95], [5.33, 4.63, 37.38], [-1.61, 9.65, 37.39], [6.44, 4.27, 37.37], [1.85, 7.12, 37.52], [2.98, 6.79, 37.56], [0.73, 7.47, 37.59], [4.92, 7.13, 36.0], [2.98, 7.46, 34.44], [0.75, 6.79, 34.44], [1.86, 7.13, 34.43], [3.39, 4.29, 34.58], [-0.8, 9.66, 34.61], [4.52, 4.62, 34.63], [6.45, 4.29, 33.05], [2.27, 4.63, 31.48], [1.45, 9.65, 31.49], [3.37, 4.27, 31.47], [4.92, 7.12, 31.62], [-0.08, 6.79, 31.66], [3.8, 7.47, 31.69], [1.86, 7.17, 30.01], [-0.38, 7.9, 28.58], [4.09, 6.45, 28.62], [4.99, 7.19, 28.51], [6.45, 4.19, 28.56], [2.4, 9.16, 28.34], [1.37, 4.96, 28.66], [3.54, 4.41, 26.98], [5.85, 5.79, 26.04], [-1.11, 0.8, 26.27], [0.52, 5.91, 26.11], [0.32, 9.99, 46.46], [-3.9, 4.15, 46.48], [1.48, 10.15, 46.45], [-5.8, 4.29, 44.86], [-0.53, 10.78, 43.47], [-1.88, 3.49, 43.46], [0.33, 9.99, 43.45], [1.86, 1.44, 43.45], [5.81, 6.38, 43.43], [0.97, 2.19, 43.44], [-1.2, 1.44, 41.96], [6.04, 7.46, 40.34], [0.75, 1.09, 40.34], [1.86, 1.43, 40.33], [-5.79, 4.29, 40.48], [-0.8, 3.96, 40.51], [-1.61, 10.32, 40.53], [0.32, 9.99, 38.95], [-6.92, 4.63, 37.38], [-4.68, 3.95, 37.39], [-5.81, 4.27, 37.37], [-1.21, 1.42, 37.52], [-0.08, 1.09, 37.56], [-2.33, 1.77, 37.59], [1.86, 1.43, 36.0], [-0.08, 1.76, 34.44], [6.87, 6.79, 34.44], [-1.2, 1.43, 34.43], [0.33, 9.99, 34.58], [-3.86, 3.96, 34.61], [1.46, 10.32, 34.63], [-5.8, 4.29, 33.05], [-0.79, 10.33, 31.48], [-1.61, 3.95, 31.49], [0.31, 9.97, 31.47], [1.85, 1.42, 31.62], [6.04, 6.79, 31.66], [0.73, 1.77, 31.69], [-1.19, 1.44, 30.0], [-3.29, 2.22, 28.42], [1.0, 0.65, 28.68], [1.88, 1.4, 28.51], [-5.89, 4.19, 28.54], [-0.43, 3.48, 28.47], [7.34, 4.93, 28.66], [0.23, 10.05, 27.03], [-6.85, 5.66, 26.01], [-4.51, 5.7, 25.96], [6.97, 6.14, 26.16]], "relaxed_positions_A": [[5.67, 5.24, 7.28], [-1.29, 6.71, 7.69], [-3.52, 8.0, 8.21], [5.38, 3.98, 8.4], [-1.01, 9.71, 8.74], [5.88, 4.43, 10.1], [-1.53, 10.26, 10.37], [-1.24, 6.27, 10.45], [-3.6, 7.5, 11.17], [-1.19, 9.2, 11.67], [-3.42, 6.34, 13.54], [-1.04, 10.37, 14.02], [-3.4, 9.15, 14.68], [-3.11, 7.45, 14.82], [-1.32, 7.35, 15.14], [-3.62, 6.9, 16.47], [-0.81, 6.8, 16.78], [8.09, 5.1, 16.93], [5.85, 3.88, 17.59], [-1.13, 7.91, 18.06], [5.69, 4.98, 20.07], [-1.24, 6.69, 20.43], [-3.45, 7.88, 21.15], [5.44, 3.86, 21.36], [-0.97, 9.62, 21.68], [6.0, 4.34, 23.02], [-1.41, 10.3, 23.3], [-1.21, 6.31, 23.22], [-3.59, 7.45, 23.95], [-0.85, 9.42, 24.68], [1.08, 5.24, 7.28], [-5.88, 6.71, 7.69], [1.07, 2.3, 8.21], [0.78, 3.98, 8.4], [3.58, 4.01, 8.74], [1.28, 4.43, 10.1], [3.06, 4.56, 10.37], [-5.83, 6.27, 10.45], [1.0, 1.8, 11.17], [3.4, 3.5, 11.67], [-8.02, 6.34, 13.54], [3.55, 4.67, 14.02], [1.2, 3.45, 14.68], [1.49, 1.75, 14.82], [-5.92, 7.35, 15.14], [0.98, 1.2, 16.47], [-5.4, 6.8, 16.78], [3.49, 5.1, 16.93], [1.26, 3.88, 17.59], [3.47, 2.21, 18.06], [1.1, 4.94, 20.09], [-5.89, 6.8, 20.44], [1.05, 2.16, 21.19], [0.76, 3.85, 21.37], [3.67, 3.85, 21.73], [1.32, 4.31, 23.03], [3.1, 4.51, 23.32], [-5.82, 6.35, 23.23], [0.93, 1.69, 24.06], [3.49, 3.52, 24.68], [-8.11, 5.24, 7.28], [3.3, 6.71, 7.69], [1.07, 8.0, 8.21], [0.78, 9.69, 8.4], [-5.61, 4.01, 8.74], [1.28, 10.13, 10.1], [-6.13, 4.56, 10.37], [3.35, 6.27, 10.45], [1.0, 7.5, 11.17], [3.4, 9.2, 11.67], [1.17, 6.34, 13.54], [-5.63, 4.67, 14.02], [1.2, 9.15, 14.68], [1.49, 7.45, 14.82], [3.27, 7.35, 15.14], [0.98, 6.9, 16.47], [3.78, 6.8, 16.78], [-5.69, 5.1, 16.93], [1.26, 9.58, 17.59], [3.47, 7.91, 18.06], [0.96, 10.77, 19.89], [3.33, 6.62, 20.39], [1.16, 7.99, 21.02], [0.77, 9.67, 21.19], [-5.6, 4.2, 21.39], [1.32, 10.3, 22.78], [-6.07, 4.65, 23.09], [3.37, 6.21, 23.19], [1.11, 7.57, 23.77], [3.4, 9.05, 24.17], [-3.52, 5.24, 7.28], [-1.29, 1.01, 7.69], [-3.52, 2.3, 8.21], [-3.81, 3.98, 8.4], [-1.01, 4.01, 8.74], [-3.31, 4.43, 10.1], [-1.53, 4.56, 10.37], [7.95, 6.27, 10.45], [5.59, 7.5, 11.17], [-1.19, 3.5, 11.67], [5.76, 6.34, 13.54], [-1.04, 4.67, 14.02], [-3.4, 3.45, 14.68], [6.08, 7.45, 14.82], [-1.32, 1.65, 15.14], [5.57, 6.9, 16.47], [-0.81, 1.1, 16.78], [-1.1, 5.1, 16.93], [-3.34, 3.88, 17.59], [-1.13, 2.21, 18.06], [-3.37, 5.05, 19.88], [-1.3, 1.01, 20.43], [-3.58, 2.29, 21.06], [-3.83, 4.0, 21.16], [-1.0, 3.91, 21.74], [-3.36, 4.59, 22.79], [-1.61, 4.63, 23.28], [7.94, 6.32, 23.17], [5.52, 7.52, 23.8], [-1.58, 3.62, 24.67], [-2.73, 4.31, 46.42], [2.24, 4.16, 46.43], [-1.57, 4.46, 46.41], [0.34, 4.3, 44.81], [-3.58, 5.1, 43.43], [4.26, 3.51, 43.42], [-2.72, 4.3, 43.41], [-1.19, 7.15, 43.4], [-6.43, 6.39, 43.39], [-2.08, 7.91, 43.39], [-4.25, 7.15, 41.91], [-6.19, 7.48, 40.29], [-2.3, 6.8, 40.3], [-1.19, 7.15, 40.29], [0.34, 4.3, 40.44], [5.34, 3.97, 40.46], [-4.66, 4.63, 40.49], [-2.73, 4.3, 38.9], [-0.78, 4.64, 37.34], [1.46, 3.97, 37.34], [0.32, 4.29, 37.33], [-4.26, 7.13, 37.48], [-3.13, 6.8, 37.51], [-5.38, 7.48, 37.54], [-1.19, 7.15, 35.96], [-3.13, 7.48, 34.39], [-5.36, 6.8, 34.4], [-4.25, 7.15, 34.39], [-2.72, 4.3, 34.54], [2.28, 3.97, 34.56], [-1.59, 4.63, 34.59], [0.34, 4.3, 33.0], [-3.85, 4.64, 31.44], [4.52, 3.97, 31.44], [-2.74, 4.29, 31.43], [-1.2, 7.13, 31.58], [-6.2, 6.8, 31.61], [-2.32, 7.48, 31.64], [-4.28, 7.1, 29.99], [2.77, 2.16, 28.32], [-2.09, 6.31, 28.73], [-1.24, 7.11, 28.64], [0.48, 4.23, 28.56], [-3.59, 9.1, 28.38], [-5.02, 4.91, 28.72], [-2.46, 4.32, 26.98], [-0.64, 6.03, 26.22], [1.66, 5.75, 25.88], [-5.69, 5.69, 26.0], [3.39, 4.31, 46.42], [-0.83, 9.86, 46.43], [4.55, 4.46, 46.41], [6.46, 4.3, 44.81], [2.54, 5.1, 43.43], [1.2, 9.21, 43.42], [3.4, 4.3, 43.41], [4.93, 7.15, 43.4], [-0.3, 6.39, 43.39], [4.04, 7.91, 43.39], [1.87, 7.15, 41.91], [-0.07, 7.48, 40.29], [3.82, 6.8, 40.3], [4.94, 7.15, 40.29], [6.47, 4.3, 40.44], [2.28, 9.67, 40.46], [1.47, 4.63, 40.49], [3.4, 4.3, 38.9], [5.34, 4.64, 37.34], [-1.6, 9.67, 37.34], [6.45, 4.29, 37.33], [1.87, 7.13, 37.48], [2.99, 6.8, 37.51], [0.74, 7.48, 37.54], [4.94, 7.15, 35.96], [2.99, 7.48, 34.39], [0.76, 6.8, 34.4], [1.87, 7.15, 34.39], [3.41, 4.3, 34.54], [-0.79, 9.67, 34.56], [4.53, 4.63, 34.59], [6.46, 4.3, 33.0], [2.28, 4.64, 31.44], [1.46, 9.67, 31.44], [3.39, 4.29, 31.43], [4.93, 7.13, 31.58], [-0.07, 6.8, 31.61], [3.81, 7.48, 31.64], [1.87, 7.18, 30.0], [-0.38, 7.9, 28.55], [4.11, 6.43, 28.63], [5.0, 7.19, 28.5], [6.46, 4.18, 28.54], [2.4, 9.13, 28.28], [1.37, 4.97, 28.67], [3.56, 4.4, 26.99], [5.85, 5.77, 26.06], [-1.12, 0.82, 26.27], [0.5, 5.86, 26.08], [0.33, 10.01, 46.42], [-3.89, 4.16, 46.43], [1.49, 10.16, 46.41], [-5.79, 4.3, 44.81], [-0.52, 10.8, 43.43], [-1.87, 3.51, 43.42], [0.34, 10.0, 43.41], [1.87, 1.45, 43.4], [5.82, 6.39, 43.39], [0.98, 2.21, 43.39], [-1.19, 1.45, 41.91], [6.06, 7.48, 40.29], [0.76, 1.1, 40.3], [1.87, 1.45, 40.29], [-5.78, 4.3, 40.44], [-0.79, 3.97, 40.46], [-1.59, 10.33, 40.49], [0.34, 10.0, 38.9], [-6.91, 4.64, 37.34], [-4.66, 3.97, 37.34], [-5.8, 4.29, 37.33], [-1.2, 1.43, 37.48], [-0.07, 1.1, 37.51], [-2.32, 1.78, 37.54], [1.87, 1.45, 35.96], [-0.07, 1.78, 34.39], [6.89, 6.8, 34.4], [-1.19, 1.45, 34.39], [0.34, 10.0, 34.54], [-3.85, 3.97, 34.56], [1.47, 10.33, 34.59], [-5.79, 4.3, 33.0], [-0.78, 10.34, 31.44], [-1.6, 3.97, 31.44], [0.32, 9.99, 31.43], [1.87, 1.43, 31.58], [6.05, 6.8, 31.61], [0.74, 1.78, 31.64], [-1.18, 1.46, 29.98], [-3.29, 2.23, 28.38], [1.02, 0.63, 28.68], [1.89, 1.4, 28.5], [-5.9, 4.18, 28.51], [-0.42, 3.48, 28.43], [7.33, 4.95, 28.68], [0.22, 10.06, 27.03], [-6.86, 5.67, 26.0], [-4.52, 5.71, 25.98], [6.96, 6.14, 26.17]], "largest_force_eV_per_A": 0.062}, "notes_on_the_results": {"warnings": ["SrN₆'s bare levels, and so the dipole, are those of its partly filled plane, and may be far from a real surface's. So may the line-up, where the crystals hardly bond.", "The joined cell has rearranged, moving an atom of N in SrN₆ by 2.7 Å, and another search could end elsewhere.", "In the joined cell, through much of the slab of SrN₆, some distances between neighbours have changed by about 0.3 Å beyond any strain, so it may no longer have the structure that is named."]}, "run_times": ["structure search with the learned potential PET-MAD and D3 (267 atoms): 1,948 s on 16 vCPUs (AMD EPYC).", "r²SCAN+rVV10 potentials and edges of a bulk crystal in our DFT code, 2 runs (14 to 20 atoms): 7 to 19 s each on 16 vCPUs (AMD EPYC).", "HSE06 band edges of a bulk crystal in our DFT code (20 atoms): 12 s on 60 vCPUs (AMD EPYC).", "HSE06 band edges of a bulk crystal in our DFT code (14 atoms): 13 s on 16 vCPUs (AMD EPYC).", "r²SCAN+rVV10 relaxation of a slab in our DFT code, 5 runs (120 to 267 atoms): 70 to 269 s each on 16 vCPUs (AMD EPYC).", "r²SCAN+rVV10 single point of a slab in our DFT code, 5 runs (120 to 267 atoms): 68 to 294 s each on 16 vCPUs (Intel Xeon)."]}